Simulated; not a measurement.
{"reaction": "WH2Cp2 + CH3C(O)OH → WH2(CH3C(O)O)Cp + CpH", "what": "Protolysis in the gas: the CH3C(O)O of CH3C(O)OH takes the place of Cp on W, and that leaves with its H.", "abbreviations": {"CpH": "cyclopentadiene, C5H6", "Cp": "cyclopentadienyl, C5H5", "CH3C(O)O": "acetate"}, "about": "One reaction of two uncharged molecules in the gas. The first is a precursor for atomic layer or chemical vapour deposition, a fragment of one or the product of its earlier exchanges, and the other a co-reactant, etchant, by-product or radical that it may meet. Such reactions run where doses overlap, and are only analogues of those on a surface. The reaction was listed by rule, so the same pair may react faster in another way, and its molecules may never have been made. Each is taken as a monomer, though some, such as BH3 and many of Al's, dimerise. Formulas show which atoms are joined, and no multiple bonds.", "method": {"program": "PySCF 2.15.1, in Gaussian basis sets with density fitting. Elements beyond Kr have scalar-relativistic core potentials, and lighter ones no relativity.", "search": "The learned potential OrbMol-v2 searched each molecule's shapes, conformers and spins. It sought the path from random guesses with the bonds half made, and by drawing the free molecules together, and followed each saddle down on both sides. Isomers of one complex are taken to interconvert freely.", "structures": "The lowest few forms of each molecule and the lowest path's saddles were relaxed in ωB97X-D3(BJ), in def2-TZVP with def2-SVP on C and H. So were that path's intermediates, and the reactants' complex and the deepest one where the potential binds them by over 34 kJ/mol, in one whole spin. That functional also gave the harmonic vibrations (by finite differences), the dipoles, the Mayer bond orders and the Hirshfeld charges, whose free atoms are spherical, spin-restricted Hartree–Fock ones.", "energies": "Single points on those structures in def2-TZVPD, with no counterpoise correction. ωB97M-V is the main method, and each molecule has the spin that is lowest in it. Open shells are unrestricted, and so is a singlet saddle, pair's complex or molecule with a partly filled d shell, where ωB97X-D3(BJ) finds that lower. Those states were tested for stability only in that functional, from which the others start. The d⁰ molecules of Cr, Ru and Os were tested too, unless a doubt says otherwise, but are taken as open shells only where all four functionals prefer that by 8 kJ/mol or more, since exact exchange favours it. Other singlet molecules are restricted and untested. r²SCAN has no exact exchange, and usually puts barriers too low. Spin–orbit coupling is left out, but for the levels of free O, OH and halogen atoms, which are from separate first-order PBE0 runs in our DFT code.", "thermal_terms": "Ideal gases at 1 bar, of rigid rotors with unscaled harmonic vibrations, each in one conformer. The entropy of modes under about 100 cm⁻¹ is damped by Grimme's formula. All the methods share these terms.", "rates": "Transition-state theory from the free reactants over each saddle, with Eckart's tunnelling. That is in series with their meeting, as hard spheres 5 Å across, and with the products' parting, by detailed balance with such a meeting (or for a single product, with its falling apart at kT/h). They're forward rates, in the limit of high pressure, with any complex in a steady state. An error of 10 kJ/mol changes one eightfold at 300 °C. The shared entropies' error can be tenfold too, and isn't in the spread."}, "known_errors": ["Against measurements on small molecules, ωB97M-V missed three of our five marks. Its reaction enthalpies are off by 7 kJ/mol on average (8%) in 27 cases with no transition metal, which passed, and by 20 (24%) in 14 with one, which missed. Its 16 rates of abstraction are off threefold on average, which passed. Its 12 other rates are off twentyfold, and their changes between like cases by 106%, which missed. The worst are its only two of transition metals: Ti(NMe2)4 with NH3 is ten million times too slow, for no known reason, and Fe(CO)4 with H2, which changes spin, 20,000 times too fast. Its 20 activation energies are off by 7 kJ/mol (42%), which missed. In that order CCSD(T), which lacks that Ti case, is off by 6%, 16%, elevenfold, eightfold and 21%. Four more cases have no calculated rate. Nearly all the rates are of silanes and germanes, and none is of Mo, W, Ru, Rh or Ir, nor of an exchange between centres, a silylation, an addition to an oxo or a transfer of O.", "In 47 random cases with a rate, most of them small, a separate search from other random starts gave one over ten times higher in 1 (2%), by 300,000 times, and over ten times lower in 2.", "DFT refines only the potential's lowest saddle for a stage, unless that fails. "], "molecules": {"WH2Cp2": {"spin": "singlet", "reacting_bonds": ["W–C 2.22 Å, order 0.55; summed over that group's 5 donor atoms, 2.46"], "charges_e": ["W +0.17"], "dipole_D": 1.55, "symmetry_number": 2}, "CH3C(O)OH": {"spin": "singlet", "reacting_bonds": ["H–O 0.97 Å, order 0.95"], "dipole_D": 1.77, "symmetry_number": 1}, "WH2(CH3C(O)O)Cp": {"spin": "singlet", "other_spins_over_it_kJ_mol": {"triplet": {"ωB97M-V": 18.6, "PW6B95-D3(BJ)": 32.0, "PBE0-D3(BJ)": 22.6, "r²SCAN-D4": 19.4}}, "reacting_bonds": ["W–O 2.07 Å, order 0.66; summed over that group's 2 donor atoms, 1.04"], "charges_e": ["W +0.32"], "dipole_D": 1.95, "symmetry_number": 1}, "CpH": {"spin": "singlet", "reacting_bonds": ["H–C 1.11 Å, order 0.92"], "dipole_D": 0.49, "symmetry_number": 2}}, "reaction_enthalpy_at_298_K_kJ_mol": {"ωB97M-V": 130.5, "PW6B95-D3(BJ)": 140.9, "PBE0-D3(BJ)": 143.4, "r²SCAN-D4": 122.0, "range": "21.4 kJ/mol, 16% of their mean size", "signs": "agree"}, "of_which_zero_point_kJ_mol": -8.0, "reaction_entropy_at_298_K_J_mol_K": 26.4, "ωB97M-V_reaction_free_energy_at_1_bar_kJ_mol": {"100 °C": 120.9, "200 °C": 118.6, "300 °C": 116.3, "400 °C": 114.0}, "paths": [{"whole_spin": "singlet", "tries": 184, "path": "The lowest found. A lower one may exist.", "stages": [{"imaginary_mode_cm-1": "256i", "enthalpy_over_the_free_reactants_at_298_K_kJ_mol": {"ωB97M-V": 145.9, "PW6B95-D3(BJ)": 138.0, "PBE0-D3(BJ)": 138.9, "r²SCAN-D4": 126.1, "range": "19.8 kJ/mol, 14% of their mean size", "signs": "agree"}, "of_which_zero_point_kJ_mol": 0.9, "entropy_at_298_K_J_mol_K": -170.2, "parting": ["W–C 2.19 Å, order 0.75; summed over that group's 5 donor atoms, 2.52", "H–O 1.95 Å, order 0.00"], "forming": ["W–O 2.93 Å, order 0.20; summed over that group's 2 donor atoms, 0.22", "H–C 1.13 Å, order 0.83"], "other_bonds_between_the_two": ["W–H 2.33 Å, order 0.14"], "charge_on_the_first_reactants_atoms_e": 0.5, "structure_Å": "W 0.00 0.00 0.00; C 1.02 1.14 -1.79; H 1.41 2.13 -1.61; C -0.31 0.83 -2.17; H -1.10 1.55 -2.40; C -0.44 -0.59 -2.19; H -1.33 -1.15 -2.49; C 0.80 -1.16 -1.80; H 1.03 -2.22 -1.75; C 1.71 -0.08 -1.54; H 2.73 -0.13 -1.15; C 1.41 -0.65 1.54; H 2.48 -0.53 1.38; C 0.56 0.34 2.31; H 0.88 0.57 3.34; C -0.81 -0.24 2.09; H -1.73 0.22 2.45; C -0.71 -1.56 1.61; H -1.54 -2.25 1.47; C 0.63 -1.81 1.25; H 1.00 -2.74 0.81; H -1.19 1.22 0.17; H -1.46 -0.77 -0.27; C 4.08 3.13 1.05; H 3.59 3.67 1.88; H 5.11 2.86 1.32; H 4.11 3.82 0.19; C 3.26 1.89 0.66; O 3.87 0.82 0.43; O 2.00 2.06 0.58; H 0.65 1.34 1.79"}], "lowest_complexes_found": [{"what": "the reactants' complex", "enthalpy_over_the_free_reactants_at_298_K_kJ_mol": {"ωB97M-V": -39.3, "PW6B95-D3(BJ)": -36.8, "PBE0-D3(BJ)": -40.0, "r²SCAN-D4": -38.4, "range": "3.2 kJ/mol, 8% of their mean size", "signs": "agree"}, "entropy_at_298_K_J_mol_K": -155.3, "parting": ["W–C 2.23 Å, order 0.54; summed over that group's 5 donor atoms, 2.50", "H–O 0.99 Å, order 0.89"], "forming": ["W–O 3.70 Å, order 0.00", "H–C 2.73 Å, order 0.00"], "charge_on_the_first_reactants_atoms_e": 0.06}]}], "rates": {"°C": [100, 200, 300, 400], "log10_rate_constant_cm3_per_molecule_and_s": {"ωB97M-V": [-35.8, -31.4, -28.5, -26.5], "PW6B95-D3(BJ)": [-34.7, -30.5, -27.8, -25.9], "PBE0-D3(BJ)": [-34.8, -30.6, -27.9, -25.9], "r²SCAN-D4": [-33.0, -29.2, -26.7, -24.9], "range": [2.8, 2.2, 1.8, 1.6]}, "ωB97M-V_log10_chance_per_collision": [-26.3, -21.9, -19.1, -17.1], "ωB97M-V_limited_at_300_°C_by": "a saddle", "ωB97M-V_tunnelling_factor_at_the_highest_saddle": [1.0, 1.0, 1.0, 1.0]}, "run_times": ["search over shapes, conformers and spins, with the learned potential OrbMol-v2, 4 runs (8 to 23 atoms): 20 to 240 s each on 4 vCPUs (AMD EPYC, Intel Xeon).", "ωB97X-D3(BJ) relaxations and vibrations, and single points in four functionals, in PySCF, 2 runs (20 to 23 atoms): 2,770 to 4,678 s each on 8 vCPUs (AMD EPYC, Intel Xeon).", "ωB97X-D3(BJ) relaxations and vibrations, and single points in four functionals, in PySCF, 2 runs (8 to 11 atoms): 142 to 154 s each on 4 vCPUs (AMD EPYC).", "search for a reaction's path, with the learned potential OrbMol-v2, 2 runs (31 atoms): 1,755 to 2,582 s each on 16 vCPUs (AMD EPYC, Intel Xeon).", "ωB97X-D3(BJ) saddle search and vibrations, and single points in four functionals, in PySCF (31 atoms): 3,907 s on 16 vCPUs (AMD EPYC).", "ωB97X-D3(BJ) relaxation of a complex, its vibrations, and single points in four functionals, in PySCF (31 atoms): 5,719 s on 16 vCPUs (Intel Xeon)."]}